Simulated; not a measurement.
{"subject": "Diffusion of the Si interstitial along the coincidence interface of Si-terminated CoSi2(111) with two sheets of graphene", "series": ["Interstitials diffusing along the coincidence interface of Si-terminated CoSi2(111) with two sheets of graphene, in which the moving element changes", "Diffusion of the Si interstitial along interfaces of CoSi2 (fluorite), in which the liner or cap changes"], "method": "Plane-wave PAW r²SCAN+rVV10, at a cutoff of 510 eV, with no spin–orbit coupling, zero-point energy, tunnelling or entropy. The periodic cell has 192 sites and one defect, 11.3 Å from its images. Its size is fixed, as are the atoms at its second interface, 13.9 Å away through the CoSi2 and 6.7 Å on the other side. The sheets were kept from sliding as a whole. The perfect crystal's cell has 96 sites, and meshes that are about as dense. The perfect crystal's lowest form was also relaxed in r²SCAN in a cell of 324 sites. That changes its lowest energy by -0.23 eV in r²SCAN, and the segregation energies count from there. r²SCAN+rVV10, rev-vdW-DF2 and RPBE+D4 take r²SCAN's change. The perfect crystal's barriers are still the smaller cell's. A learned potential proposed the defect's forms and the hops between them, some of several atoms at once, from 4.5 Å into the CoSi2, where heights are negative, to 1.0 Å beyond the interface. An optimiser of ours then relaxed on r²SCAN+rVV10's forces the forms that might be lowest, and the forms and saddles of the lowest routes, aiming at 0.03 eV/Å, on 4 k-points and with a Gaussian smearing of 0.25 eV. Those runs had no spin. Hops in which atoms pass from site to site in a ring round the cell, or that take an antisite about half its width from the rest of the defect, were left out. Each relaxed hop was traced from end to end, in steps that move no atom by more than about 1 Å, so a short one may have no points but its ends and its top. No frequencies were calculated. Each energy is a single point on 27 k-points, with a search for lower electronic states, extrapolated from a smearing of 0.15 eV. There the program solves a few k-points and interpolates to the rest, and the search's trials take a coarser mesh. The other methods are such single points on r²SCAN+rVV10's deciding structures, on 27 k-points, scaled to their own volume of CoSi2: rev-vdW-DF2 (390 eV, lengths × 1.0081) and RPBE+D4 (390 eV, lengths × 0.994). Lengths, charges and moments are r²SCAN+rVV10's. A route is a chain of hops that carries the defect on without end, at least partly along the named direction, and its migration barrier is its highest point over that defect's lowest form. Forms with Si on the other element's site, beside an extra atom of that, were sought too, and a barrier counts from one if it's lowest. Hops to them weren't sought systematically, though any that turned up count, and that atom wasn't followed away. The clean interface has the crystal's composition, and a strongly bound defect may mean that a real one doesn't. Each migration barrier counts from the lowest state in its own cell, so where the interface binds the mover it can have a higher one than the crystal and still carry more.", "known_errors": "In random cases without a gap, a second search, twice as hard and on another potential, changed the easiest direction's value by 0.03 eV on average (2% of the mean value), and by over 0.1 eV in 4 of 32, and the other direction's by 0.02 eV on average (1% of the mean value), and by over 0.1 eV in 3 of 32. In tests, mostly of metals' grain boundaries, a new search in a cell of about twice the area changed the easiest direction's value by 0.15 eV on average (8% of the mean value), and by over 0.1 eV in 7 of 12, and the other direction's by 0.13 eV on average (6% of the mean value), and by over 0.1 eV in 3 of 11. One ordered boundary or interface at 0 K isn't a real one, which is more disordered and has many routes. ", "lab_check": "This sort missed its lab check, of activation energies along wires' interfaces. Differences between liners or caps were off by 0.39 eV, or 128% of their measured size. Real liners and caps are often amorphous, and ours are crystals.", "clean_interface": {"method": "r²SCAN+rVV10", "surface_cells_of_wire_and_partner": [3, 7], "angle_between_their_shortest_lattice_vectors_deg": 10.9, "wire_strain_percent": 0, "partner_principal_strains_percent": [0.1, 0.1], "wire_thickness_A": 13.9, "partner_thickness_A": 6.7, "wire_atoms_in_a_full_layer": 27, "wire_atoms_added_at_the_interface": 0, "wires_outer_layers": [{"atoms": 27, "spacing_from_the_partners_first_layer_A": 4.1}], "pairs_across_the_interface": {"Co-C": {"shortest_A": 4.15}, "Si-C": {"shortest_A": 3.4}}, "a_layer_of_the_wire": "It has 3 planes, over which its values are means. The outermost plane is 3.41 Å from the partner's first layer.", "work_of_separation_J_m2": 0.4, "work_of_parting_one_layer_within_the_wire_J_m2": 3.67, "found_by": "learned potentials' searches over translations and the number of the wire's formula units, with the lowest forms relaxed in r²SCAN+rVV10. The orientation and termination were chosen, and the interface was kept sharp."}, "doubts": ["Some of these results are doubtful; see the notes after them."], "in_the_perfect_crystal": [{"defect": "the Si interstitial", "searched": {"PET-MAD": {"starts": 61, "forms": 1, "paths": 4}, "r²SCAN+rVV10": {"forms": 4, "paths": 1}}, "forms": [{"form": "A", "antisites": ["Si on Co"], "atoms_between_sites": ["Co"], "Si_atom_farthest_off_a_site": {"neighbours_A": {"Si": [2.44, 2.44, 2.44, 2.44, 2.45, 2.45, 2.45, 2.45]}, "next_atom_beyond_those_A": 3.72, "Voronoi_volume_A3": 12.7, "from_the_nearest_Si_site_A": 2.29, "Bader_charge_e": -0.8}, "host_atoms_well_off_their_sites": 2, "over_the_lowest_form_eV": {"r²SCAN+rVV10": 0.0}}, {"form": "B", "antisites": ["Si on Co"], "atoms_between_sites": ["Co"], "Si_atom_farthest_off_a_site": {"neighbours_A": {"Co": [2.25], "Si": [2.41, 2.41, 2.41, 2.41, 2.57, 2.57, 2.57, 2.57]}, "next_atom_beyond_those_A": 3.72, "Voronoi_volume_A3": 12.4, "from_the_nearest_Si_site_A": 2.28, "Bader_charge_e": -0.48}, "host_atoms_well_off_their_sites": 2, "over_the_lowest_form_eV": {"r²SCAN+rVV10": 0.12}}, {"form": "C", "atoms_between_sites": ["Si"], "Si_atom_farthest_off_a_site": {"neighbours_A": {"Si": [2.47, 2.47, 2.47, 2.47, 2.47, 2.47, 2.47, 2.47], "Co": [2.54, 2.54, 2.54, 2.54, 2.54, 2.55]}, "next_atom_beyond_those_A": 4.39, "Voronoi_volume_A3": 10.4, "from_the_nearest_Si_site_A": 2.29, "Bader_charge_e": 0.47}, "host_atoms_well_off_their_sites": 1, "over_the_lowest_form_eV": {"r²SCAN+rVV10": 0.97}}], "main_hops": [{"hop": 1, "between_forms": ["C", "C"], "atoms_that_move_A": [["Si", 2.25], ["Si", 2.24]], "Si_at_the_top": {"neighbours_A": {"Co": [2.12, 2.23, 2.23], "Si": [2.2, 2.3, 2.3]}, "next_atom_beyond_those_A": 2.59, "Voronoi_volume_A3": 11.7}, "top_over_its_two_ends_eV": {"r²SCAN+rVV10": [2.12, 2.12]}, "top_over_the_lowest_form_eV": {"r²SCAN+rVV10": 3.1}}], "lowest_route_in_any_direction": {"hops_in_a_repeat": 1, "repeat_A": 3.75, "highest_hop": 1, "migration_barrier_eV": {"r²SCAN+rVV10": 3.1, "rev-vdW-DF2": 2.62, "RPBE+D4": 2.98}}}], "at_the_interface": [{"defect": "the Si interstitial", "searched": {"PET-MAD": {"starts": 192, "forms": 11, "paths": 571}, "r²SCAN+rVV10": {"forms": 7, "paths": 12, "further_tops_looked_at": 12}}, "forms": [{"form": "A", "antisites": ["Si on Co"], "atoms_between_sites": ["Co"], "Si_atom_farthest_off_a_site": {"height_A": -1.82, "neighbours_A": {"Si": [2.38, 2.38, 2.38, 2.58, 2.58, 2.58, 2.63]}, "next_atom_beyond_those_A": 3.64, "Voronoi_volume_A3": 16.5, "from_the_nearest_Si_site_A": 2.17, "Bader_charge_e": -0.38}, "host_atoms_well_off_their_sites": 2, "over_the_lowest_form_eV": {"r²SCAN+rVV10": 0.0}}, {"form": "B", "antisites": ["Si on Co"], "atoms_between_sites": ["Co"], "Si_atom_farthest_off_a_site": {"height_A": -1.93, "neighbours_A": {"Si": [2.39, 2.39, 2.4, 2.52, 2.53, 2.54, 2.73]}, "next_atom_beyond_those_A": 3.74, "Voronoi_volume_A3": 16.3, "from_the_nearest_Si_site_A": 2.17, "Bader_charge_e": -0.44}, "host_atoms_well_off_their_sites": 2, "over_the_lowest_form_eV": {"r²SCAN+rVV10": 0.14}}, {"form": "C", "atoms_between_sites": ["Si"], "Si_atom_farthest_off_a_site": {"height_A": -1.01, "neighbours_A": {"Si": [2.35, 2.41, 2.42, 2.42], "Co": [2.43, 2.45, 2.45]}, "next_atom_beyond_those_A": 2.9, "Voronoi_volume_A3": 14.9, "from_the_nearest_Si_site_A": 2.11, "Bader_charge_e": 0.26}, "host_atoms_well_off_their_sites": 1, "over_the_lowest_form_eV": {"r²SCAN+rVV10": 0.35}}, {"form": "D", "atoms_between_sites": ["Si"], "Si_atom_farthest_off_a_site": {"height_A": -0.72, "neighbours_A": {"Co": [2.27], "Si": [2.34, 2.37, 2.37]}, "next_atom_beyond_those_A": 2.73, "Voronoi_volume_A3": 17.5, "from_the_nearest_Si_site_A": 2.32, "Bader_charge_e": 0.18}, "host_atoms_well_off_their_sites": 1, "over_the_lowest_form_eV": {"r²SCAN+rVV10": 1.43}}], "main_hops": [{"hop": 1, "between_forms": ["C", "D"], "atoms_that_move_A": [["Si", 2.2]], "Si_at_the_top": {"height_A": -0.57, "neighbours_A": {"Co": [2.14], "Si": [2.36, 2.36], "C": [2.6, 2.73, 2.81]}, "next_atom_beyond_those_A": 2.83, "Voronoi_volume_A3": 17.7, "Bader_charge_e": 0.38}, "top_over_its_two_ends_eV": {"r²SCAN+rVV10": [1.36, 0.27]}, "top_over_the_lowest_form_eV": {"r²SCAN+rVV10": 1.7}}, {"hop": 2, "between_forms": ["C", "D"], "atoms_that_move_A": [["Si", 2.09]], "Si_at_the_top": {"height_A": -0.58, "neighbours_A": {"Co": [2.14], "Si": [2.35, 2.35], "C": [2.56, 2.66]}, "next_atom_beyond_those_A": 2.84, "Voronoi_volume_A3": 17.7, "Bader_charge_e": 0.36}, "top_over_its_two_ends_eV": {"r²SCAN+rVV10": [1.4, 0.32]}, "top_over_the_lowest_form_eV": {"r²SCAN+rVV10": 1.75}}, {"hop": 3, "between_forms": ["C", "D"], "atoms_that_move_A": [["Si", 2.27]], "Si_at_the_top": {"height_A": -0.57, "neighbours_A": {"Co": [2.13], "Si": [2.35, 2.35], "C": [2.56, 2.73]}, "next_atom_beyond_those_A": 2.81, "Voronoi_volume_A3": 17.8, "Bader_charge_e": 0.37}, "top_over_its_two_ends_eV": {"r²SCAN+rVV10": [1.4, 0.32]}, "top_over_the_lowest_form_eV": {"r²SCAN+rVV10": 1.75}}], "lowest_route_along_[-101]": {"hops_in_a_repeat": 4, "repeat_A": {"[-101]": 5.63, "[1-21]": 3.25}, "highest_hop": 3, "migration_barrier_eV": {"r²SCAN+rVV10": 1.75, "rev-vdW-DF2": 1.38, "RPBE+D4": 1.9}}, "lowest_route_along_[1-21]": {"hops_in_a_repeat": 4, "repeat_A": {"[-101]": 5.63, "[1-21]": 3.25}, "highest_hop": 3, "migration_barrier_eV": {"r²SCAN+rVV10": 1.75, "rev-vdW-DF2": 1.38, "RPBE+D4": 1.9}}}], "result": {"in the perfect crystal": {"migration_barrier_eV": {"r²SCAN+rVV10": 3.1, "rev-vdW-DF2": 2.62, "RPBE+D4": 2.98}}, "along [-101]": {"migration_barrier_eV": {"r²SCAN+rVV10": 1.75, "rev-vdW-DF2": 1.38, "RPBE+D4": 1.9}}, "along [1-21]": {"migration_barrier_eV": {"r²SCAN+rVV10": 1.75, "rev-vdW-DF2": 1.38, "RPBE+D4": 1.9}}, "segregation_energy_eV_negative_if_bound": {"r²SCAN+rVV10": -1.5, "rev-vdW-DF2": -1.42, "RPBE+D4": -1.6}, "easiest_top_over_the_lowest_state_in_the_perfect_crystal_eV": {"r²SCAN+rVV10": 0.25, "rev-vdW-DF2": -0.04, "RPBE+D4": 0.3}, "easiest_direction_less_the_perfect_crystal_eV": {"r²SCAN+rVV10": -1.35, "rev-vdW-DF2": -1.24, "RPBE+D4": -1.08}, "agreement": "The methods agree on the sign. In r²SCAN+rVV10, rev-vdW-DF2 and RPBE+D4 the migration barrier is lower along the interface. They span 0.27 eV, or 20% of the largest.", "with_the_segregation_energy_counted": {"about": "That difference plus the segregation energy is the change in the activation energy of the flux that this defect carries, while it's dilute and in equilibrium with the perfect crystal. A strongly bound one soon fills its sites, and then gains less. Another defect may carry more.", "easiest_direction_less_the_perfect_crystal_eV": {"r²SCAN+rVV10": -2.85, "rev-vdW-DF2": -2.66, "RPBE+D4": -2.68}, "agreement": "The methods agree on the sign. In r²SCAN+rVV10, rev-vdW-DF2 and RPBE+D4 that flux has a lower activation energy along the interface. They span 0.19 eV, or 7% of the largest."}, "log10_rates": {"about": "The common logarithm of (kT/h) exp(−E/kT), per second, with that migration barrier as E. The prefactor is assumed, and entropies and correlation are left out, so it may be off by a few powers of ten. It's for a defect that is already there.", "at_100_C": {"easiest direction": {"r²SCAN+rVV10": -10.7, "rev-vdW-DF2": -5.7, "RPBE+D4": -12.8, "spread": 7.1}, "perfect crystal": {"r²SCAN+rVV10": -29.0, "rev-vdW-DF2": -22.5, "RPBE+D4": -27.4, "spread": 6.5}}, "at_400_C": {"easiest direction": {"r²SCAN+rVV10": 0.0, "rev-vdW-DF2": 2.8, "RPBE+D4": -1.1, "spread": 3.9}, "perfect crystal": {"r²SCAN+rVV10": -10.1, "rev-vdW-DF2": -6.5, "RPBE+D4": -9.2, "spread": 3.6}}}}, "structures": {"of": "the Si interstitial, at the interface, relaxed in r²SCAN+rVV10", "cell_A": [[5.6295, 9.7506, 0.0], [-11.259, 0.0, 0.0], [0.0, 0.0, 20.6422]], "interface_at_z_A": 10.32, "symbols": "Co Co Co C C C C C C C C C C C C C C Co Co Co C C C C C C C C C C C C C C Co Co Co C C C C C C C C C C C C C C Si Si Si Si Si Si Si Si Si Si Si Si Si Si Si Si Si Si Co Co Co Co Co Co Co Co Co C C C C C C C C C C C C C C Co Co Co Co Co Co Co Co Co C C C C C C C C C C C C C C Co Co Co Co Co Co Co Co Co C C C C C C C C C C C C C C Si Si Si Si Si Si Si Si Si Si Si Si Si Si Si Si Si Si Si Si Si Si Si Si Si Si Si Si Si Si Si Si Si Si Si Si Si Si Si Si Si Si Si Si Si Si Si Si Si Si Si Si Si Si Si", "lowest_form_A": [[-5.38, 8.97, 19.42], [-1.63, 2.47, 19.42], [-3.5, 5.71, 19.42], [-1.63, 4.63, 15.36], [-1.89, 3.24, 15.36], [-4.04, 5.1, 15.36], [-4.31, 3.7, 15.36], [-3.24, 2.78, 15.37], [-3.5, 7.88, 15.37], [-0.82, 2.31, 15.36], [-1.09, 0.92, 15.36], [-0.02, 6.49, 15.36], [-0.29, 5.1, 15.36], [-4.84, 7.42, 15.37], [-5.11, 6.02, 15.36], [-2.43, 6.95, 15.37], [-2.7, 5.56, 15.36], [0.25, 5.72, 19.42], [4.0, -0.78, 19.42], [2.13, 2.46, 19.42], [4.0, 1.38, 15.36], [3.74, -0.01, 15.36], [1.59, 1.85, 15.36], [1.32, 0.45, 15.36], [2.39, -0.48, 15.37], [2.13, 4.63, 15.37], [4.81, -0.94, 15.36], [4.54, -2.33, 15.36], [5.61, 3.24, 15.36], [5.34, 1.85, 15.36], [0.79, 4.17, 15.37], [0.52, 2.78, 15.36], [3.2, 3.7, 15.37], [2.93, 2.31, 15.36], [0.25, 12.22, 19.42], [4.0, 5.72, 19.42], [2.13, 8.96, 19.42], [4.0, 7.88, 15.36], [3.74, 6.49, 15.36], [1.59, 8.35, 15.36], [1.32, 6.95, 15.36], [2.39, 6.02, 15.37], [2.13, 11.13, 15.37], [4.81, 5.56, 15.36], [4.54, 4.17, 15.36], [5.61, 9.74, 15.36], [5.34, 8.35, 15.36], [0.79, 10.67, 15.37], [0.52, 9.28, 15.36], [3.2, 10.2, 15.37], [2.93, 8.81, 15.36], [-3.5, 3.55, 18.77], [-5.38, 6.8, 18.77], [-1.63, 6.8, 18.77], [-5.38, 4.63, 20.19], [-1.63, 4.63, 20.19], [-3.5, 7.88, 20.19], [2.12, 0.3, 18.77], [0.25, 3.55, 18.77], [4.0, 3.55, 18.77], [0.25, 1.38, 20.19], [4.0, 1.38, 20.19], [2.13, 4.63, 20.19], [2.12, 6.8, 18.77], [0.25, 10.05, 18.77], [4.0, 10.05, 18.77], [0.25, 7.88, 20.19], [4.0, 7.88, 20.19], [2.13, 11.13, 20.19], [-3.5, 7.86, 1.84], [-5.36, 4.64, 1.85], [-1.64, 4.64, 1.85], [-1.63, 6.8, 4.88], [-3.51, 3.54, 4.88], [-5.38, 6.8, 4.88], [-5.36, 8.97, 7.95], [-1.61, 2.48, 7.95], [-3.51, 5.71, 7.93], [-1.63, 4.63, 12.02], [-2.97, 4.17, 12.02], [-4.04, 5.1, 12.02], [-5.38, 4.63, 12.03], [-3.24, 2.78, 12.02], [-4.58, 8.81, 12.03], [-0.83, 2.31, 12.04], [-2.17, 1.85, 12.03], [-0.02, 6.49, 12.03], [-1.36, 6.03, 12.02], [-4.85, 7.42, 12.02], [-0.56, 3.7, 12.03], [-2.44, 6.95, 12.02], [-3.78, 6.49, 12.02], [2.12, 4.57, 1.89], [0.3, 1.41, 1.89], [3.95, 1.41, 1.89], [2.12, 2.46, 3.37], [2.12, 0.4, 4.9], [0.33, 3.5, 4.9], [0.24, 5.69, 7.95], [3.98, -0.78, 7.95], [3.91, 3.5, 4.91], [4.0, 1.38, 12.03], [2.66, 0.92, 12.04], [1.59, 1.85, 12.05], [0.24, 1.38, 12.04], [2.39, -0.48, 12.03], [1.05, 5.56, 12.03], [4.8, -0.94, 12.03], [3.46, -1.4, 12.02], [5.61, 3.24, 12.03], [4.27, 2.78, 12.03], [0.78, 4.17, 12.04], [5.07, 0.45, 12.03], [3.2, 3.7, 12.04], [1.85, 3.24, 12.05], [2.12, 11.13, 1.84], [0.25, 7.88, 1.84], [4.0, 7.88, 1.84], [3.98, 10.03, 4.9], [2.12, 6.82, 4.9], [0.27, 10.03, 4.9], [0.23, 12.23, 7.95], [4.0, 5.69, 7.95], [2.12, 8.96, 7.96], [4.0, 7.88, 12.01], [2.66, 7.42, 12.02], [1.59, 8.35, 12.02], [0.24, 7.88, 12.03], [2.39, 6.03, 12.03], [1.05, 12.06, 12.02], [4.8, 5.56, 12.03], [3.46, 5.1, 12.03], [5.61, 9.74, 12.04], [4.27, 9.28, 12.02], [0.78, 10.67, 12.02], [5.07, 6.95, 12.02], [3.19, 10.2, 12.02], [1.85, 9.74, 12.02], [-1.62, 2.46, 1.07], [-3.5, 5.72, 1.05], [-5.38, 8.98, 1.07], [-3.5, 3.55, 2.58], [-5.38, 6.8, 2.58], [-1.63, 6.8, 2.58], [-5.4, 4.62, 4.16], [-1.61, 4.62, 4.16], [-3.51, 7.9, 4.16], [-1.64, 2.46, 5.66], [-3.51, 5.71, 5.65], [-5.39, 8.95, 5.66], [-3.51, 3.54, 7.19], [-5.39, 6.8, 7.19], [-1.62, 6.8, 7.19], [-5.34, 4.65, 8.59], [-1.67, 4.65, 8.6], [-3.51, 7.83, 8.59], [4.0, -0.78, 1.07], [2.12, 2.46, 0.97], [0.26, 5.71, 1.07], [2.12, 0.2, 2.59], [0.17, 3.6, 2.59], [4.08, 3.6, 2.59], [0.16, 1.33, 4.17], [4.09, 1.33, 4.17], [2.12, 4.73, 4.17], [4.0, -0.8, 5.66], [2.12, 2.46, 5.87], [0.24, 5.72, 5.66], [2.12, 0.24, 7.19], [0.2, 3.57, 7.19], [4.04, 3.57, 7.19], [0.07, 1.28, 8.74], [4.17, 1.28, 8.75], [2.12, 4.83, 8.74], [3.99, 5.71, 1.07], [2.13, 8.97, 1.06], [0.24, 12.21, 1.07], [2.12, 6.79, 2.58], [0.24, 10.05, 2.58], [4.01, 10.05, 2.58], [0.25, 7.88, 4.14], [4.0, 7.88, 4.14], [2.12, 11.13, 4.14], [4.0, 5.72, 5.66], [2.12, 8.96, 5.68], [0.25, 12.21, 5.66], [2.12, 6.82, 7.18], [0.27, 10.04, 7.18], [3.98, 10.03, 7.18], [0.24, 7.88, 8.59], [4.01, 7.88, 8.6], [2.12, 11.14, 8.59], [2.13, 2.46, 8.51]], "top_of_the_easiest_route_A": [[-5.38, 8.97, 19.42], [-1.63, 2.47, 19.42], [-3.5, 5.71, 19.42], [-1.63, 4.63, 15.36], [-1.89, 3.24, 15.36], [-4.04, 5.1, 15.36], [-4.31, 3.7, 15.36], [-3.24, 2.78, 15.37], [-3.5, 7.88, 15.37], [-0.82, 2.31, 15.36], [-1.09, 0.92, 15.36], [-0.02, 6.49, 15.36], [-0.29, 5.1, 15.36], [-4.84, 7.42, 15.37], [-5.11, 6.02, 15.36], [-2.43, 6.95, 15.37], [-2.7, 5.56, 15.36], [0.25, 5.72, 19.42], [4.0, -0.78, 19.42], [2.13, 2.46, 19.42], [4.0, 1.38, 15.36], [3.74, -0.01, 15.36], [1.59, 1.85, 15.36], [1.32, 0.45, 15.36], [2.39, -0.48, 15.37], [2.13, 4.63, 15.37], [4.81, -0.94, 15.36], [4.54, -2.33, 15.36], [5.61, 3.24, 15.36], [5.34, 1.85, 15.36], [0.79, 4.17, 15.37], [0.52, 2.78, 15.36], [3.2, 3.7, 15.37], [2.93, 2.31, 15.36], [0.25, 12.22, 19.42], [4.0, 5.72, 19.42], [2.13, 8.96, 19.42], [4.0, 7.88, 15.36], [3.74, 6.49, 15.36], [1.59, 8.35, 15.36], [1.32, 6.95, 15.36], [2.39, 6.02, 15.37], [2.13, 11.13, 15.37], [4.81, 5.56, 15.36], [4.54, 4.17, 15.36], [5.61, 9.74, 15.36], [5.34, 8.35, 15.36], [0.79, 10.67, 15.37], [0.52, 9.28, 15.36], [3.2, 10.2, 15.37], [2.93, 8.81, 15.36], [-3.5, 3.55, 18.77], [-5.38, 6.8, 18.77], [-1.63, 6.8, 18.77], [-5.38, 4.63, 20.19], [-1.63, 4.63, 20.19], [-3.5, 7.88, 20.19], [2.12, 0.3, 18.77], [0.25, 3.55, 18.77], [4.0, 3.55, 18.77], [0.25, 1.38, 20.19], [4.0, 1.38, 20.19], [2.13, 4.63, 20.19], [2.12, 6.8, 18.77], [0.25, 10.05, 18.77], [4.0, 10.05, 18.77], [0.25, 7.88, 20.19], [4.0, 7.88, 20.19], [2.13, 11.13, 20.19], [-3.51, 7.89, 1.84], [-5.38, 4.64, 1.84], [-1.63, 4.64, 1.84], [-1.64, 6.8, 4.87], [-3.52, 3.55, 4.86], [-5.4, 6.8, 4.87], [-5.39, 8.99, 7.92], [-1.65, 2.48, 7.93], [-3.52, 5.72, 7.93], [-1.62, 4.64, 12.05], [-2.96, 4.17, 12.04], [-4.04, 5.1, 12.04], [-5.38, 4.64, 12.06], [-3.23, 2.78, 12.05], [-4.57, 8.82, 12.12], [-0.82, 2.31, 12.13], [-2.16, 1.85, 12.08], [-0.02, 6.49, 12.05], [-1.35, 6.03, 12.04], [-4.84, 7.42, 12.06], [-0.55, 3.71, 12.1], [-2.43, 6.96, 12.05], [-3.77, 6.49, 12.05], [2.12, 4.64, 1.83], [0.24, 1.38, 1.83], [4.0, 1.38, 1.83], [4.01, 3.56, 4.85], [2.11, 0.28, 4.85], [0.22, 3.56, 4.85], [0.22, 5.73, 7.95], [3.97, -0.76, 7.92], [2.1, 2.58, 7.68], [4.01, 1.38, 12.2], [2.67, 0.91, 12.25], [1.59, 1.85, 12.25], [0.25, 1.38, 12.2], [2.4, -0.48, 12.17], [1.06, 5.57, 12.07], [4.81, -0.94, 12.09], [3.47, -1.4, 12.1], [5.62, 3.24, 12.09], [4.28, 2.78, 12.16], [0.79, 4.18, 12.13], [5.08, 0.46, 12.12], [3.21, 3.71, 12.16], [1.86, 3.25, 12.19], [2.12, 11.13, 1.84], [0.25, 7.89, 1.84], [4.0, 7.89, 1.84], [3.98, 10.05, 4.89], [2.11, 6.8, 4.89], [0.24, 10.05, 4.89], [0.23, 12.24, 7.93], [3.99, 5.72, 7.94], [2.11, 8.97, 7.95], [4.01, 7.89, 12.04], [2.66, 7.42, 12.04], [1.59, 8.35, 12.04], [0.25, 7.89, 12.05], [2.4, 6.03, 12.06], [1.06, 12.07, 12.07], [4.81, 5.57, 12.06], [3.47, 5.1, 12.09], [5.61, 9.74, 12.14], [4.27, 9.28, 12.07], [0.79, 10.67, 12.07], [5.08, 6.96, 12.04], [3.2, 10.21, 12.06], [1.86, 9.74, 12.05], [-1.63, 2.46, 1.06], [-3.5, 5.72, 1.06], [-5.39, 8.97, 1.06], [-3.51, 3.55, 2.56], [-5.38, 6.8, 2.57], [-1.63, 6.8, 2.57], [-5.38, 4.64, 4.13], [-1.65, 4.64, 4.13], [-3.52, 7.87, 4.13], [-1.65, 2.47, 5.64], [-3.52, 5.72, 5.65], [-5.4, 8.97, 5.63], [-3.52, 3.56, 7.16], [-5.4, 6.81, 7.17], [-1.64, 6.82, 7.17], [-5.39, 4.65, 8.58], [-1.66, 4.65, 8.58], [-3.52, 7.88, 8.54], [4.0, -0.78, 1.06], [2.12, 2.47, 1.05], [0.25, 5.72, 1.06], [2.12, 0.3, 2.56], [0.25, 3.55, 2.56], [4.0, 3.55, 2.56], [0.22, 1.38, 4.11], [4.0, 1.38, 4.11], [2.11, 4.64, 4.12], [3.99, -0.78, 5.64], [2.12, 2.45, 5.46], [0.23, 5.72, 5.65], [2.11, 0.34, 7.14], [0.18, 3.59, 7.14], [4.03, 3.59, 7.13], [0.18, 1.39, 8.57], [4.03, 1.39, 8.57], [2.11, 4.69, 8.57], [4.0, 5.72, 1.06], [2.12, 8.97, 1.07], [0.25, 12.22, 1.06], [2.12, 6.8, 2.58], [0.25, 10.05, 2.58], [4.0, 10.05, 2.58], [0.24, 7.89, 4.14], [3.98, 7.89, 4.14], [2.11, 11.13, 4.14], [3.99, 5.72, 5.65], [2.11, 8.97, 5.65], [0.24, 12.22, 5.64], [2.11, 6.82, 7.18], [0.25, 10.05, 7.18], [3.96, 10.05, 7.18], [0.21, 7.9, 8.57], [4.0, 7.89, 8.57], [2.1, 11.16, 8.57], [-3.53, 11.81, 9.75]]}, "notes_on_the_results": {"doubts": ["For the Si interstitial, at the interface: its lowest form has an atom on another element's site, and might come apart.", "For the Si interstitial, at the interface: in RPBE+D4, the program warns that its dispersion energy at its highest point along [-101] may not compare with other structures'.", "For the Si interstitial, at the interface: in RPBE+D4, the program warns that its dispersion energy at its highest point along [1-21] may not compare with other structures'.", "For the Si interstitial, in the perfect crystal: its lowest form has an atom on another element's site, and might come apart."]}, "run_times": ["r²SCAN+rVV10 stresses of the perfect crystal, for its lattice, in the DFT code (3 atoms): 8 s on 16 vCPUs (AMD EPYC).", "search for forms and paths on the learned potential PET-MAD (193 atoms): 10,837 s on 16 vCPUs (AMD EPYC).", "r²SCAN+rVV10 relaxations of forms, paths and saddles in the DFT code, 31 runs (97 to 193 atoms): 148 to 3,119 s each on 8 vCPUs (AMD EPYC, AMD EPYC 9755, Intel Xeon).", "search for forms and paths on the learned potential PET-MAD, 12 runs (97 to 193 atoms): 2 to 2,434 s each on 8 vCPUs (AMD EPYC, Intel Xeon).", "r²SCAN+rVV10 single point, with a search for lower electronic states, in the DFT code, 7 runs (193 atoms): 524 to 1,706 s each on 16 vCPUs (AMD EPYC, Intel Xeon).", "rev-vdW-DF2 stresses of the perfect crystal, for its lattice, in the DFT code (3 atoms): 11 s on 16 vCPUs (AMD EPYC).", "rev-vdW-DF2 single point, with a search for lower electronic states, in the DFT code, 3 runs (193 atoms): 255 to 567 s each on 16 vCPUs (AMD EPYC, Intel Xeon).", "RPBE+D4 stresses of the perfect crystal, for its lattice, in the DFT code (3 atoms): 8 s on 16 vCPUs (AMD EPYC).", "RPBE+D4 single point, with a search for lower electronic states, in the DFT code, 3 runs (193 atoms): 219 to 398 s each on 16 vCPUs (AMD EPYC, Intel Xeon).", "r²SCAN+rVV10 single point, with a search for lower electronic states, in the DFT code (192 atoms): 38 s on one H100.", "rev-vdW-DF2 single point, with a search for lower electronic states, in the DFT code (192 atoms): 20 s on one H200.", "RPBE+D4 single point, with a search for lower electronic states, in the DFT code (192 atoms): 22 s on one H100.", "r²SCAN+rVV10 single point, with a search for lower electronic states, in the DFT code, 5 runs (96 to 97 atoms): 498 to 570 s each on 8 vCPUs (AMD EPYC).", "rev-vdW-DF2 single point, with a search for lower electronic states, in the DFT code, 3 runs (96 to 97 atoms): 200 to 472 s each on 8 vCPUs (AMD EPYC, Intel Xeon).", "RPBE+D4 single point, with a search for lower electronic states, in the DFT code, 3 runs (96 to 97 atoms): 200 to 234 s each on 8 vCPUs (AMD EPYC).", "r²SCAN relaxation (97 atoms): 82 s on 8 vCPUs (AMD EPYC).", "r²SCAN single point, with a search for lower electronic states, in the DFT code, 2 runs (96 to 97 atoms): 340 to 363 s each on 8 vCPUs (AMD EPYC).", "r²SCAN relaxation (325 atoms): 16 s on one H100.", "r²SCAN single point, with a search for lower electronic states, in the DFT code, 2 runs (324 to 325 atoms): 81 to 88 s each on one H100."]}